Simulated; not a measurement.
{"formula": "YAl2B28", "space_group": "P1", "property": "orbital make-up of the electronic states", "method": {"name": "r²SCAN, with Löwdin's projections of the states", "program": "our DFT code", "known_error": "In our tests on 61 crystals, our DFT code and VASP agreed within 0.05 eV on a centre and 1 point on a share nine times in ten, but another choice of orbitals often changes a share by 10 to 60% of itself, and typically moves a centre by 0.1 eV, or by 0.3 for an early metal's d and 0.7 for a metal's p."}, "notes": ["Our DFT code projects the states on free atoms' orbitals, made orthogonal by Löwdin's method, and our own script averages over energy, so counts and shares are approximate.", "A shell's centre is the mean energy of the middle 80% of its filled states, over all its element's atoms, and its marks are the means around their 10% and 90% points. Its count includes its share of the bonds, so a formally empty shell has one too.", "Energies are from the valence-band top, and states are counted down to −17 eV. A shell may have gaps between its marks, so its centre is a mean and needn't be a level. Weight in a distant band can pull a mark far out, and the centre too.", "The shares of the highest filled and the lowest empty state are means over any states that are degenerate with them. Those within 0.3 eV can differ, since a flatter band nearby can outweigh that state.", "The rest of the states lies in shells that aren't named, such as most elements' outer s, or in no orbital, as between the atoms. Most metals' empty p shells aren't projected on, so their neighbours' counts and shares take in part of that weight.", "The d shell of Y is wide enough to take in part of the neighbours' states, so its weight in the filled states can be too high.", "The remaining notes are on the crystal's structure and ground state.", "In an intermetallic compound, boride, carbide or silicide of a transition metal, the gap in r²SCAN can be too wide as well as too narrow."], "caution": "The crystal's structure or ground state is in some doubt; see the notes after the results.", "structure": {"cell": {"a": 7.227, "b": 7.249, "c": 10.932, "alpha": 103.43, "beta": 100.67, "gamma": 111.29}, "sites": [["Y", "1a", -0.0007, -0.0007, -0.0007], ["Y", "1a", 0.2007, 0.4984, 0.2992], ["Al", "1a", 0.5711, 0.202, 0.6298], ["Al", "1a", 0.5949, 0.4859, 0.8881], ["Al", "1a", 0.6121, 0.7667, 0.1566], ["Al", "1a", 0.9512, 0.4698, 0.5153], ["B", "1a", 0.2022, 0.6071, 0.7824], ["B", "1a", 0.1977, 0.1057, 0.2831], ["B", "1a", 0.2022, 0.2617, 0.4455], ["B", "1a", 0.2039, 0.7635, 0.9433], ["B", "1a", 0.2198, 0.1201, 0.5576], ["B", "1a", 0.221, 0.3717, 0.806], ["B", "1a", 0.2252, 0.6204, 0.0612], ["B", "1a", 0.2236, 0.8741, 0.3079], ["B", "1a", 0.2307, 0.3756, 0.9745], ["B", "1a", 0.2351, 0.8781, 0.4747], ["B", "1a", 0.3532, 0.6162, 0.9376], ["B", "1a", 0.3562, 0.1172, 0.4334], ["B", "1a", 0.3682, 0.2854, 0.7178], ["B", "1a", 0.3751, 0.689, 0.6929], ["B", "1a", 0.3826, 0.5296, 0.5379], ["B", "1a", 0.3749, 0.1906, 0.193], ["B", "1a", 0.3779, 0.0287, 0.0335], ["B", "1a", 0.3763, 0.7958, 0.2231], ["B", "1a", 0.399, 0.2901, 0.0582], ["B", "1a", 0.4045, 0.7935, 0.5598], ["B", "1a", 0.5198, 0.5296, 0.6877], ["B", "1a", 0.5131, 0.0292, 0.1907], ["B", "1a", 0.5603, 0.1982, 0.9757], ["B", "1a", 0.5602, 0.453, 0.2287], ["B", "1a", 0.5622, 0.9493, 0.728], ["B", "1a", 0.5707, 0.7035, 0.4811], ["B", "1a", 0.5683, 0.1862, 0.8172], ["B", "1a", 0.5723, 0.698, 0.3217], ["B", "1a", 0.6196, 0.7907, 0.9684], ["B", "1a", 0.6312, 0.7819, 0.8066], ["B", "1a", 0.6248, 0.2897, 0.4677], ["B", "1a", 0.6308, 0.033, 0.0595], ["B", "1a", 0.6421, 0.5354, 0.5614], ["B", "1a", 0.6282, 0.2814, 0.3093], ["B", "1a", 0.6754, 0.4516, 0.0978], ["B", "1a", 0.6866, 0.9552, 0.5987], ["B", "1a", 0.7911, 0.1907, 0.2289], ["B", "1a", 0.8025, 0.6964, 0.7294], ["B", "1a", 0.8145, 0.4556, 0.2538], ["B", "1a", 0.8222, 0.6888, 0.0691], ["B", "1a", 0.8188, 0.2937, 0.0945], ["B", "1a", 0.8219, 0.192, 0.5659], ["B", "1a", 0.8234, 0.9557, 0.7515], ["B", "1a", 0.829, 0.7963, 0.5951], ["B", "1a", 0.8414, 0.3679, 0.8488], ["B", "1a", 0.8388, 0.8665, 0.3533], ["B", "1a", 0.9608, 0.1072, 0.3129], ["B", "1a", 0.9678, 0.6113, 0.8126], ["B", "1a", 0.9715, 0.1093, 0.4802], ["B", "1a", 0.9734, 0.3659, 0.7272], ["B", "1a", 0.9759, 0.6096, 0.9792], ["B", "1a", 0.9736, 0.865, 0.23], ["B", "1a", 0.9944, 0.2223, 0.8417], ["B", "1a", 0.9923, 0.7235, 0.3434], ["B", "1a", 0.9961, 0.3803, 0.0039], ["B", "1a", 0.9971, 0.878, 0.5039]], "relaxed_in": "r²SCAN", "starting_structure": "a guess, made by putting other elements into another crystal's structure, and relaxing or resizing it with learned potentials"}, "values": {"filled_shells": {"Y 4d": {"electrons_per_atom": 1.8, "centre_eV": -5.28, "lower_mark_eV": -10.8, "upper_mark_eV": -1.4}, "Al 3p": {"electrons_per_atom": 1.3, "centre_eV": -8.33, "lower_mark_eV": -14.0, "upper_mark_eV": -2.8}, "B 2p": {"electrons_per_atom": 2.4, "centre_eV": -5.89, "lower_mark_eV": -12.1, "upper_mark_eV": -2.3}}, "shares_within_0.3_eV_of_the_valence_band_top_percent": {"B 2p": 38, "Y 4d": 14, "Al 3p": 10, "the rest": 37}, "shares_within_0.3_eV_of_the_conduction_band_bottom_percent": {"B 2p": 49, "Y 4d": 30, "Al 3p": 5, "the rest": 16}, "shares_of_the_highest_filled_state_percent": {"B 2p": 40, "Y 4d": 15, "Al 3p": 11, "the rest": 35}, "shares_of_the_lowest_empty_state_percent": {"B 2p": 51, "Y 4d": 31, "Al 3p": 5, "the rest": 14}}, "ground_state": {"method": "r²SCAN", "program": "our DFT code", "energy_above_hull_meV_per_atom": 0, "magnetic_order": "none"}, "notes_on_the_results": {"notes": ["The remaining notes are on the crystal's structure and ground state.", "The crystal's relaxation moved far from the starting structure."]}, "run_times": {"this_property": ["Our DFT code, r²SCAN single point with density of states (62 atoms, 75 k-points, 486-point k-mesh for the density of states): 7.6 min on 16 vCPUs (AMD EPYC)."]}}